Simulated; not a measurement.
{"material": "amorphous Si₈₂Ta₁₂Y₆ oxynitride with 25% N", "family": "silicate, aluminate and oxynitride glasses", "design": {"Al": 0, "Mg": 0, "Sr": 0, "La": 0, "Y": 6, "Sc": 0, "Ta": 12, "Ti": 0, "nitrogen": 25}, "nominal_atomic_percent": {"Si": 29.24, "Ta": 4.28, "Y": 2.14, "O": 48.26, "N": 16.09}, "method": "One small cell of this glass, which a learned potential quenched from the melt. r²SCAN in the DFT code relaxed the atoms without spin, in a cell whose volume the potential had set, and HSE06 was run on the result. A gap lies between a cell's highest filled and lowest empty levels at Γ, so tail and defect states count. The formation energy is from the elements' crystals and O₂ and N₂ molecules, with no correction. The quench is many orders of magnitude faster than any real melt's, and the glass has no hydrogen or pores, so a deposited film may be denser or lighter. This composition may crystallise, unmix or lose nitrogen when it is really melted.", "check_against_measurements": "None of these values has been checked against measurements.", "atoms_in_the_cell": {"N": 13, "O": 39, "Si": 24, "Ta": 3, "Y": 2}, "shows_crystalline_order": false, "formation_energy_ev_per_atom": -2.402, "r2scan_gap_ev": 1.522, "hse06_gap_ev": 2.477, "relaxation": {"converged": true, "steps": 31, "energy_change_ev": -0.311, "largest_force_left_ev_per_angstrom": 0.024}, "structure_from_the_learned_potential": {"cubic_cell_side_angstrom": 10.406, "positions_angstrom": {"N": [[5.805, 7.723, 4.937], [7.194, 5.742, 0.374], [5.149, 6.861, 2.229], [6.514, 0.09, 8.664], [1.72, 4.459, 1.233], [5.147, 9.273, 6.732], [2.122, 7.21, 2.066], [3.576, 8.367, 4.108], [9.267, 4.054, 1.633], [4.195, 1.67, 2.505], [9.151, 10.164, 4.76], [2.035, 9.39, 8.788], [3.267, 4.533, 3.535]], "O": [[10.182, 9.365, 1.059], [2.983, 7.727, 6.663], [1.398, 4.037, 6.577], [1.032, 2.73, 2.994], [8.34, 6.267, 2.88], [5.797, 4.306, 8.994], [6.443, 4.087, 6.209], [9.295, 1.432, 0.77], [8.15, 5.011, 8.061], [9.13, 9.934, 9.171], [5.882, 8.139, 10.19], [1.538, 1.59, 7.72], [3.945, 0.894, 8.222], [8.555, 1.041, 7.125], [6.999, 2.352, 1.819], [7.856, 8.852, 7.019], [0.153, 5.159, 3.665], [7.918, 3.227, 9.933], [9.873, 7.473, 4.778], [4.924, 0.141, 0.405], [8.627, 5.475, 5.575], [2.08, 1.414, 10.152], [2.647, 2.077, 5.369], [1.06, 9.225, 3.753], [0.949, 7.089, 8.233], [5.442, 9.575, 2.73], [5.687, 3.108, 3.97], [4.383, 5.926, 0.067], [5.696, 1.562, 6.343], [2.879, 9.773, 1.947], [7.505, 9.93, 0.738], [10.386, 2.095, 5.659], [3.285, 3.83, 9.364], [0.282, 3.958, 9.1], [7.895, 2.214, 4.957], [9.798, 6.489, 0.522], [0.728, 9.03, 6.365], [6.57, 6.663, 7.07], [4.927, 3.816, 1.204]], "Si": [[9.04, 1.178, 5.546], [4.334, 0.071, 1.912], [5.278, 0.418, 7.465], [7.338, 5.333, 6.625], [5.54, 2.75, 2.373], [8.066, 10.187, 7.971], [4.148, 8.321, 5.692], [4.623, 4.34, 10.067], [6.204, 9.763, 10.191], [2.41, 0.602, 8.714], [1.693, 8.376, 7.494], [10.337, 9.059, 4.915], [5.168, 8.095, 3.408], [0.413, 4.137, 2.39], [5.784, 6.77, 0.658], [6.496, 8.185, 6.422], [6.424, 2.675, 5.386], [2.321, 8.624, 2.997], [8.677, 5.719, 1.339], [8.375, 2.732, 1.001], [7.321, 4.623, 9.45], [1.369, 2.458, 6.363], [9.326, 6.113, 4.167], [9.063, 10.256, 0.396]], "Ta": [[3.28, 5.723, 2.048], [1.637, 3.279, 10.083], [2.832, 2.724, 3.61]], "Y": [[0.021, 5.319, 7.444], [0.929, 7.951, 0.08]]}}, "structure_relaxed_by_dft": {"cubic_cell_side_angstrom": 10.406, "positions_angstrom": {"N": [[5.839, 7.71, 4.921], [7.18, 5.736, 0.32], [5.165, 6.867, 2.196], [6.473, 0.121, 8.634], [1.764, 4.099, 1.501], [5.132, 9.315, 6.643], [2.159, 7.133, 1.997], [3.583, 8.248, 4.081], [9.162, 4.044, 1.734], [4.114, 1.695, 2.471], [9.663, 0.197, 4.973], [2.0, 9.167, 8.715], [3.258, 4.615, 3.65]], "O": [[10.205, 9.334, 0.924], [3.104, 7.543, 6.666], [1.903, 3.828, 7.02], [0.716, 2.824, 3.355], [8.174, 6.287, 2.842], [5.814, 4.213, 9.006], [6.421, 4.247, 6.154], [9.32, 1.424, 0.806], [8.16, 4.958, 8.025], [9.123, 10.026, 9.096], [5.884, 8.164, 10.178], [1.466, 1.147, 7.389], [3.863, 0.821, 8.175], [8.492, 1.297, 7.217], [6.959, 2.282, 1.801], [7.869, 9.115, 6.84], [0.069, 5.401, 3.63], [7.964, 3.221, 9.959], [9.442, 7.817, 4.556], [4.921, 0.141, 0.419], [8.658, 5.598, 5.561], [1.923, 1.285, 9.937], [2.494, 2.09, 5.131], [1.038, 9.105, 3.681], [0.99, 6.802, 8.167], [5.438, 9.588, 2.752], [5.694, 3.096, 3.968], [4.411, 5.921, 0.034], [5.677, 1.65, 6.362], [2.894, 9.707, 1.946], [7.526, 9.939, 0.683], [10.303, 2.715, 6.032], [3.33, 3.732, 9.513], [0.306, 3.873, 9.288], [7.921, 2.376, 5.006], [9.809, 6.41, 0.608], [0.783, 8.642, 6.251], [6.73, 6.827, 7.108], [4.974, 3.866, 1.279]], "Si": [[9.147, 1.523, 5.715], [4.317, 0.072, 1.925], [5.236, 0.434, 7.43], [7.385, 5.443, 6.61], [5.519, 2.703, 2.401], [8.047, 10.347, 7.93], [4.184, 8.224, 5.67], [4.677, 4.326, 10.119], [6.199, 9.794, 10.168], [2.318, 0.39, 8.562], [1.73, 8.095, 7.438], [10.377, 9.156, 4.916], [5.187, 8.093, 3.4], [0.264, 4.158, 2.544], [5.791, 6.791, 0.614], [6.545, 8.309, 6.359], [6.419, 2.775, 5.414], [2.325, 8.548, 2.977], [8.61, 5.701, 1.358], [8.359, 2.698, 1.042], [7.344, 4.588, 9.42], [1.489, 2.413, 6.394], [9.189, 6.318, 4.119], [9.088, 10.263, 0.326]], "Ta": [[3.38, 5.734, 2.116], [1.684, 3.147, 10.171], [2.658, 2.858, 3.422]], "Y": [[0.167, 4.927, 7.386], [0.912, 7.836, 10.405]]}}, "run_times": ["a learned potential's quench at 7 K/ps in LAMMPS, 4 melts to a run, 4 runs (398 to 401 atoms): 4,101 to 5,139 s each on 4 vCPUs (AMD EPYC).", "a learned potential's quench of 6 small cells in LAMMPS (81 atoms): 330 s on 4 vCPUs (AMD EPYC).", "r²SCAN relaxation, 6 runs (79 to 81 atoms): 27 to 188 s each on 16 vCPUs (AMD EPYC, Intel Xeon).", "r²SCAN single point, 6 runs (79 to 81 atoms): 6 to 13 s each on 16 vCPUs (AMD EPYC, Intel Xeon).", "HSE06 single point, 6 runs (79 to 81 atoms): 12 to 26 s each on 16 vCPUs (AMD EPYC)."]}